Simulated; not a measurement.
{"material": "I4₁/a NbO₂(100) on P6₃/mmc MoSe₂(0001)", "family": "junctions of semiconductors and insulators", "design": {"substrate": "MoSe2", "film": "NbO2", "fit": 1}, "method": "One abrupt interface between two stoichiometric slabs in vacuum, at 0 K, with the film strained to the substrate. Indices are on the axes of each space group's standard setting. Each crystal was relaxed beforehand in r²SCAN+rVV10 in VASP. The learned potential PET-MAD ranked its faces and endings, and with D3 chose the arrangement, and but for magnetic metals and some other magnets set the film's thinning and inner displacements and each slab's far face, which DFT holds as they are. r²SCAN+rVV10 in our DFT code (PAW, 480 eV, dipole correction) relaxed up to 6 Å on each side of the interface, and the same atoms of each slab alone, for up to three pairs of endings. The values are those of the pair with the highest work of separation less the cost of its two cuts, which is the potential's less what the bare slabs gain in DFT. Band edges are those of the unstrained bulk crystals in HSE06, plus any spin–orbit shift from r²SCAN in VASP, lined up by the atoms' potentials in each slab's middle, and followed to the interface along any field there.", "check_against_measurements": {"summary": "The valence offsets were compared with published measurements on 103 pairs, whatever face was measured, and the conduction offsets on 40, many of them derived from measured gaps. They were 0.91 and 0.93 eV off (root mean square). Half of the valence offsets were within 0.38 eV, but 19 missed by over 1 eV, and the worst by 3.9 eV. Sorted afterwards, those with a face that is said to be made neutral by a partly filled plane, or with a warning of a field, did no better than predicting no change, and those with a gap of over 6 eV were about 1.2 eV off. The work and the dipole are unchecked. About a fifth of the library was added after this comparison: most of its magnets, ordered alloys and semimetals, every crystal of over 24 atoms, and those with Pr, Nd or a noble gas.", "properties": {"valence offset": {"bar": "missed, with a mean error in a change of 0.92 eV, against a bar of 0.35 and 1.76 for predicting no change", "least_change_taken_as_resolved": "0.95 eV"}, "conduction offset": {"bar": "missed, with a mean error in a change of 0.70 eV, against a bar of 0.35 and 1.42 for predicting no change", "least_change_taken_as_resolved": "0.95 eV"}}}, "known_limit": "Our DFT code often warns that a k-mesh, which is shifted off Γ, lacks the crystal's symmetry. For 107 bulk crystals with that warning, the HSE06 gaps were within 0.1 eV of VASP's. Its effect on the slabs is untested.", "warnings": ["Only those faces of NbO₂ that have small cells were tried, so it may have one of lower energy.", "Nothing tests how far the two crystals would react in time, or whether this interface could be grown. Other faces, endings or oxygen contents can give very different values."], "caution": "Some of these results are doubtful; see the notes after them.", "substrate": {"formula": "MoSe2", "space_group": "P6_3/mmc", "lattice_lengths_A": [3.31, 3.31, 13.126], "face": "(0001)", "cells_in_the_ending": 1, "outer_planes_before_relaxing": "Se, Mo at 1.7 Å", "on_the_relaxed_bare_face": "each element's outermost atom lies at a depth of 0.0 Å for Se and 1.7 Å for Mo", "hse06_gap_eV": 1.4, "r2scan_rvv10_gap_without_spin_orbit_coupling_eV": 1.0, "spin_orbit_coupling_included": true, "bare_ionisation_energy_eV": 5.39, "bare_electron_affinity_eV": 3.99}, "film": {"formula": "NbO2", "space_group": "I4_1/a", "lattice_lengths_A": [13.685, 13.685, 5.986], "face": "(100)", "cells_in_the_ending": 1, "outer_planes_before_relaxing": "O₄, Nb₈O₈ at 1.5 Å, O₄ at 3.0 Å", "on_the_relaxed_bare_face": "each element's outermost atom lies at a depth of 0.0 Å for O and 1.1 Å for Nb", "note": "The lattice lengths are the unstrained crystal's, and the bare levels the strained film's.", "hse06_gap_eV": 1.52, "r2scan_rvv10_gap_without_spin_orbit_coupling_eV": 0.72, "spin_orbit_coupling_included": true, "bare_ionisation_energy_eV": 5.19, "bare_electron_affinity_eV": 3.68}, "fit": "1 cell of NbO₂(100) on 8 of MoSe₂(0001), with [001] along [1-100], in 75.9 Å² and 288 atoms; the film is strained by −3.2% and −4.2% in the plane and +2.6% along its normal", "values": {"valence_offset_eV": 0.11, "conduction_offset_eV": 0.22, "work_of_separation_J_per_m2": 0.31, "shortest_distance_across_A": 3.0, "interface_dipole_eV": -0.1, "alignment": "between types I and II, as the two valence edges are nearly level"}, "standard_errors": {}, "definitions": {"valence_offset_eV": "The film's valence edge less the substrate's.", "conduction_offset_eV": "The film's conduction edge less the substrate's.", "work_of_separation_J_per_m2": "The energy to part the interface into two relaxed slabs, with the film still strained.", "shortest_distance_across_A": "The shortest distance between an atom of the substrate and one of the film.", "interface_dipole_eV": "How far joining raises the film's levels against the substrate's, from where a common vacuum level puts them."}, "search": ["the learned potential PET-MAD, with D3's dispersion, relaxed 32 placings of 2 pairs of endings, and has a work of separation of 0.35 J/m² for this one", "MoSe₂ ends, before relaxing and in one cell of its face, in Se, Mo at 1.7 Å", "NbO₂ ends, before relaxing and in one cell of its face, in O₄, Nb₈O₈ at 1.5 Å, O₄ at 3.0 Å"], "other_endings": ["in the same DFT with NbO₂ ending in another arrangement of the same planes, which ranks 0.21 J/m² behind: valence offset −0.25 eV, conduction offset −0.13 eV, dipole +0.00 eV and work of separation 0.35 J/m², with a bare ionisation energy of 5.64 eV for NbO₂ and O–Se nearest across (its joined cell's furthest atom, of Nb, moved 0.80 Å; less sure, for next to no gap in the joined cell, states deep in a bare slab's gap and a rearranged bare slab)"], "bonding": "shortest distance across 3.00 Å (O–Se, the film's atom first); contacts within 1.17 times their covalent radii and 0.7 Å of both atoms' shortest: none", "structure": {"cell_A": [[0.0, 5.733, 0.0], [-13.24, 0.0, 0.0], [0.0, 0.0, 67.2]], "symbols": "Se Mo Se Se Mo Se Se Mo Se Se Mo Se Se Mo Se Se Mo Se Se Mo Se Se Mo Se Se Mo Se Se Mo Se Se Mo Se Se Mo Se Se Mo Se Se Mo Se Se Mo Se Se Mo Se Se Mo Se Se Mo Se Se Mo Se Se Mo Se Se Mo Se Se Mo Se Se Mo Se Se Mo Se Se Mo Se Se Mo Se Se Mo Se Se Mo Se Se Mo Se Se Mo Se Se Mo Se Se Mo Se O O O O Nb Nb O O Nb Nb O O Nb Nb O O O O Nb Nb O O O O O O O O Nb Nb O O O O Nb Nb O O Nb Nb O O Nb Nb O O O O O O O O Nb Nb O O Nb Nb O O Nb Nb O O O O Nb Nb O O O O O O O O Nb Nb O O O O Nb Nb O O Nb Nb O O Nb Nb O O O O O O O O Nb Nb Nb Nb O O O O Nb Nb O O O O Nb Nb O O O O O O O O Nb Nb O O O O Nb Nb O O Nb Nb O O Nb Nb O O O O O O O O Nb Nb O O Nb Nb O O Nb Nb O O O O Nb Nb O O O O O O O O Nb Nb O O O O Nb Nb O O Nb Nb O O Nb Nb O O O O", "substrate_atoms": 96, "positions_from_the_learned_potential_A": [[-8.27, 0.96, 7.01], [-9.93, 1.91, 8.66], [-8.27, 0.95, 10.31], [-9.93, 1.91, 13.6], [-8.27, 0.96, 15.26], [-9.93, 1.91, 16.92], [-8.27, 0.96, 20.16], [-9.93, 1.91, 21.82], [-8.27, 0.96, 23.48], [-9.88, 5.72, 26.7], [-8.21, 4.77, 28.35], [-9.87, 5.73, 29.97], [-9.93, 3.82, 7.01], [-11.58, 4.78, 8.66], [-9.93, 3.82, 10.31], [-11.58, 4.78, 13.6], [-9.93, 3.82, 15.26], [-11.58, 4.78, 16.92], [-9.93, 3.82, 20.16], [-11.58, 4.78, 21.82], [-9.93, 3.82, 23.48], [-11.54, 2.86, 26.7], [-9.88, 1.91, 28.34], [-11.53, 2.86, 30.0], [-4.96, 0.96, 7.01], [-6.62, 1.91, 8.66], [-4.96, 0.95, 10.31], [-6.62, 1.91, 13.6], [-4.96, 0.96, 15.26], [-6.62, 1.91, 16.92], [-4.96, 0.96, 20.16], [-6.62, 1.91, 21.82], [-4.96, 0.96, 23.48], [-6.57, 5.73, 26.7], [-4.92, 4.77, 28.35], [-6.56, 5.72, 30.03], [-6.62, 3.82, 7.01], [-8.27, 4.78, 8.66], [-6.62, 3.82, 10.31], [-8.27, 4.78, 13.6], [-6.62, 3.82, 15.26], [-8.27, 4.78, 16.92], [-6.62, 3.82, 20.16], [-8.27, 4.78, 21.82], [-6.62, 3.82, 23.48], [-8.22, 2.86, 26.7], [-6.57, 1.9, 28.36], [-8.23, 2.86, 30.01], [-1.65, 0.96, 7.01], [-3.31, 1.91, 8.66], [-1.65, 0.95, 10.31], [-3.31, 1.91, 13.6], [-1.66, 0.96, 15.26], [-3.31, 1.91, 16.92], [-1.66, 0.96, 20.16], [-3.31, 1.91, 21.82], [-1.66, 0.96, 23.48], [-3.26, 5.72, 26.7], [-1.59, 4.76, 28.35], [-3.25, 5.73, 29.97], [-3.31, 3.82, 7.01], [-4.96, 4.78, 8.66], [-3.31, 3.82, 10.31], [-4.96, 4.78, 13.6], [-3.31, 3.82, 15.26], [-4.96, 4.78, 16.92], [-3.31, 3.82, 20.16], [-4.96, 4.78, 21.82], [-3.31, 3.82, 23.48], [-4.92, 2.86, 26.7], [-3.26, 1.91, 28.35], [-4.91, 2.86, 30.0], [-11.58, 0.96, 7.01], [-13.24, 1.91, 8.66], [-11.58, 0.95, 10.31], [0.0, 1.91, 13.6], [-11.58, 0.96, 15.26], [0.0, 1.91, 16.92], [-11.58, 0.96, 20.16], [0.0, 1.91, 21.82], [-11.58, 0.96, 23.48], [-13.19, 5.73, 26.7], [-11.54, 4.77, 28.35], [-13.18, 5.72, 30.03], [-13.24, 3.82, 7.01], [-1.65, 4.78, 8.66], [-13.24, 3.82, 10.31], [-1.66, 4.78, 13.6], [0.0, 3.82, 15.26], [-1.66, 4.78, 16.92], [0.0, 3.82, 20.16], [-1.66, 4.78, 21.82], [0.0, 3.82, 23.48], [-1.6, 2.85, 26.7], [-13.19, 1.9, 28.36], [-1.61, 2.86, 30.01], [-0.24, 1.54, 60.19], [-6.86, 1.57, 60.19], [-0.25, 4.46, 60.17], [-6.88, 4.39, 60.17], [-10.25, 1.56, 58.45], [-3.63, 1.56, 58.45], [-9.03, 3.02, 59.16], [-2.41, 0.1, 59.16], [-0.41, 0.15, 58.88], [-7.03, 2.96, 58.87], [-4.99, 0.09, 58.79], [-11.61, 3.04, 58.79], [-0.39, 2.99, 58.99], [-7.01, 0.11, 59.01], [-5.0, 3.03, 58.77], [-11.62, 0.1, 58.76], [-9.03, 0.11, 59.19], [-2.41, 3.02, 59.18], [-3.61, 4.42, 58.32], [-10.23, 4.44, 58.32], [-0.47, 4.41, 57.45], [-7.09, 4.44, 57.45], [-0.43, 1.59, 57.45], [-7.05, 1.52, 57.46], [-10.1, 1.57, 56.61], [-3.47, 1.54, 56.61], [-10.09, 4.43, 56.51], [-3.47, 4.41, 56.51], [-6.89, 4.57, 55.43], [-0.27, 4.27, 55.43], [-1.77, 3.02, 55.22], [-8.39, 0.09, 55.24], [-5.35, 0.07, 55.4], [-11.96, 3.05, 55.38], [-10.31, 0.27, 55.0], [-3.69, 2.84, 55.0], [-5.57, 3.0, 55.47], [-12.19, 0.11, 55.46], [-10.07, 2.85, 54.99], [-3.45, 0.25, 54.99], [-1.55, 0.12, 55.3], [-8.17, 2.99, 55.31], [-0.24, 1.69, 55.17], [-6.86, 1.43, 55.16], [-10.17, 4.44, 53.63], [-3.59, 4.41, 53.64], [-10.18, 1.57, 53.51], [-3.56, 1.54, 53.51], [-6.87, 4.4, 53.33], [-0.25, 4.44, 53.33], [-6.9, 1.53, 53.2], [-0.25, 1.56, 53.2], [-3.59, 4.26, 51.66], [-10.17, 4.55, 51.66], [-2.27, 0.12, 51.64], [-8.88, 2.94, 51.62], [-6.99, 3.13, 51.79], [-0.38, 5.7, 51.79], [-11.49, 2.96, 51.62], [-4.88, 0.15, 51.63], [-6.77, 5.69, 51.79], [-0.14, 3.15, 51.79], [-11.69, 0.19, 51.63], [-5.07, 2.86, 51.64], [-2.07, 2.92, 51.66], [-8.68, 0.21, 51.63], [-10.19, 1.42, 51.35], [-3.56, 1.66, 51.36], [-6.88, 1.54, 50.33], [-0.26, 1.55, 50.34], [-6.87, 4.39, 50.17], [-0.28, 4.44, 50.17], [-3.57, 4.45, 49.65], [-10.16, 4.4, 49.65], [-3.56, 1.56, 49.49], [-10.18, 1.55, 49.48], [-0.24, 1.68, 48.46], [-6.87, 1.45, 48.45], [-8.38, 0.21, 48.17], [-1.75, 2.89, 48.19], [-11.99, 2.94, 48.19], [-5.36, 0.23, 48.18], [-3.67, 3.15, 48.02], [-10.3, 5.69, 48.02], [-12.19, 0.14, 48.2], [-5.56, 2.98, 48.2], [-3.45, 5.71, 48.02], [-10.06, 3.13, 48.02], [-8.17, 2.98, 48.19], [-1.56, 0.17, 48.2], [-6.86, 4.59, 48.15], [-0.28, 4.29, 48.15], [-3.55, 1.57, 46.61], [-10.21, 1.55, 46.62], [-3.56, 4.44, 46.49], [-10.18, 4.41, 46.49], [-0.25, 1.53, 46.31], [-6.87, 1.57, 46.31], [-0.28, 4.4, 46.18], [-6.87, 4.42, 46.18], [-10.21, 1.39, 44.64], [-3.55, 1.69, 44.64], [-0.37, 0.26, 44.77], [-7.0, 2.84, 44.77], [-8.89, 2.99, 44.62], [-2.26, 0.08, 44.6], [-4.87, 0.09, 44.6], [-11.5, 3.02, 44.61], [-0.15, 2.82, 44.77], [-6.76, 0.28, 44.77], [-5.07, 3.05, 44.61], [-11.69, 5.73, 44.62], [-8.69, 0.05, 44.64], [-2.06, 3.07, 44.61], [-3.57, 4.29, 44.33], [-10.18, 4.52, 44.34], [-0.26, 4.41, 43.31], [-6.88, 4.42, 43.32], [-0.25, 1.52, 43.15], [-6.9, 1.57, 43.15], [-10.19, 1.59, 42.63], [-3.54, 1.53, 42.63], [-10.18, 4.43, 42.47], [-3.56, 4.42, 42.46], [-6.86, 4.55, 41.44], [-0.25, 4.32, 41.43], [-1.76, 3.08, 41.15], [-8.37, 0.02, 41.17], [-5.37, 0.08, 41.17], [-11.98, 3.1, 41.16], [-10.29, 0.29, 41.0], [-3.68, 2.82, 41.0], [-5.57, 3.01, 41.18], [-12.18, 0.11, 41.18], [-10.07, 2.84, 41.0], [-3.44, 0.26, 41.0], [-1.55, 0.12, 41.17], [-8.18, 3.04, 41.18], [-0.24, 1.72, 41.13], [-6.9, 1.42, 41.13], [-10.17, 4.44, 39.59], [-3.59, 4.41, 39.6], [-10.18, 1.57, 39.47], [-3.56, 1.54, 39.47], [-6.87, 4.4, 39.29], [-0.25, 4.44, 39.29], [-6.9, 1.53, 39.16], [-0.25, 1.56, 39.16], [-3.6, 4.28, 37.62], [-10.21, 4.54, 37.63], [-2.27, 0.11, 37.51], [-8.89, 2.99, 37.5], [-6.99, 3.12, 37.8], [-0.37, 5.72, 37.8], [-11.49, 2.96, 37.33], [-4.87, 0.14, 37.33], [-6.75, 5.7, 37.79], [-0.13, 3.14, 37.79], [-11.72, 0.18, 37.39], [-5.1, 2.9, 37.42], [-2.05, 2.97, 37.59], [-8.67, 0.13, 37.56], [-10.17, 1.4, 37.38], [-3.55, 1.7, 37.38], [-6.98, 1.54, 36.27], [-0.36, 1.57, 36.28], [-6.95, 4.4, 36.17], [-0.34, 4.43, 36.17], [-3.41, 4.38, 35.38], [-10.02, 4.45, 35.37], [-3.35, 1.56, 35.37], [-9.97, 1.53, 35.36], [-0.2, 1.56, 34.47], [-6.83, 1.52, 34.46], [-8.03, 0.14, 33.6], [-1.41, 2.96, 33.62], [-12.05, 2.94, 34.02], [-5.43, 0.15, 34.02], [-3.43, 2.97, 33.82], [-10.04, 0.1, 33.83], [-12.06, 0.16, 33.99], [-5.45, 2.93, 34.0], [-3.39, 0.08, 33.96], [-10.02, 3.0, 33.94], [-8.03, 2.95, 33.64], [-1.41, 0.14, 33.63], [-6.8, 4.42, 34.32], [-0.18, 4.41, 34.32], [-3.56, 1.51, 32.66], [-10.18, 1.57, 32.66], [-3.6, 4.42, 32.65], [-10.22, 4.39, 32.64]], "relaxed_positions_A": [[-8.27, 0.96, 7.01], [-9.93, 1.91, 8.66], [-8.27, 0.95, 10.31], [-9.93, 1.91, 13.6], [-8.27, 0.96, 15.26], [-9.93, 1.91, 16.92], [-8.27, 0.96, 20.16], [-9.93, 1.91, 21.82], [-8.27, 0.96, 23.48], [-9.92, 5.74, 26.79], [-8.27, 4.78, 28.44], [-9.92, 5.75, 30.07], [-9.93, 3.82, 7.01], [-11.58, 4.78, 8.66], [-9.93, 3.82, 10.31], [-11.58, 4.78, 13.6], [-9.93, 3.82, 15.26], [-11.58, 4.78, 16.92], [-9.93, 3.82, 20.16], [-11.58, 4.78, 21.82], [-9.93, 3.82, 23.48], [-11.58, 2.88, 26.79], [-9.93, 1.93, 28.44], [-11.58, 2.88, 30.1], [-4.96, 0.96, 7.01], [-6.62, 1.91, 8.66], [-4.96, 0.95, 10.31], [-6.62, 1.91, 13.6], [-4.96, 0.96, 15.26], [-6.62, 1.91, 16.92], [-4.96, 0.96, 20.16], [-6.62, 1.91, 21.82], [-4.96, 0.96, 23.48], [-6.61, 5.74, 26.79], [-4.96, 4.78, 28.45], [-6.61, 5.74, 30.12], [-6.62, 3.82, 7.01], [-8.27, 4.78, 8.66], [-6.62, 3.82, 10.31], [-8.27, 4.78, 13.6], [-6.62, 3.82, 15.26], [-8.27, 4.78, 16.92], [-6.62, 3.82, 20.16], [-8.27, 4.78, 21.82], [-6.62, 3.82, 23.48], [-8.27, 2.88, 26.79], [-6.62, 1.92, 28.45], [-8.27, 2.88, 30.11], [-1.65, 0.96, 7.01], [-3.31, 1.91, 8.66], [-1.65, 0.95, 10.31], [-3.31, 1.91, 13.6], [-1.66, 0.96, 15.26], [-3.31, 1.91, 16.92], [-1.66, 0.96, 20.16], [-3.31, 1.91, 21.82], [-1.66, 0.96, 23.48], [-3.3, 5.74, 26.79], [-1.65, 4.78, 28.44], [-3.3, 5.74, 30.08], [-3.31, 3.82, 7.01], [-4.96, 4.78, 8.66], [-3.31, 3.82, 10.31], [-4.96, 4.78, 13.6], [-3.31, 3.82, 15.26], [-4.96, 4.78, 16.92], [-3.31, 3.82, 20.16], [-4.96, 4.78, 21.82], [-3.31, 3.82, 23.48], [-4.96, 2.87, 26.79], [-3.3, 1.92, 28.45], [-4.96, 2.87, 30.1], [-11.58, 0.96, 7.01], [-13.24, 1.91, 8.66], [-11.58, 0.95, 10.31], [0.0, 1.91, 13.6], [-11.58, 0.96, 15.26], [0.0, 1.91, 16.92], [-11.58, 0.96, 20.16], [0.0, 1.91, 21.82], [-11.58, 0.96, 23.48], [-13.23, 5.74, 26.79], [-11.58, 4.79, 28.44], [-13.23, 5.74, 30.11], [-13.24, 3.82, 7.01], [-1.65, 4.78, 8.66], [-13.24, 3.82, 10.31], [-1.66, 4.78, 13.6], [0.0, 3.82, 15.26], [-1.66, 4.78, 16.92], [0.0, 3.82, 20.16], [-1.66, 4.78, 21.82], [0.0, 3.82, 23.48], [-1.65, 2.87, 26.79], [-13.23, 1.92, 28.45], [-1.65, 2.87, 30.11], [-0.22, 1.51, 60.38], [-6.84, 1.54, 60.38], [-0.23, 4.43, 60.36], [-6.86, 4.36, 60.37], [-10.23, 1.53, 58.64], [-3.61, 1.53, 58.64], [-9.01, 2.99, 59.35], [-2.39, 0.07, 59.36], [-0.39, 0.12, 59.07], [-7.01, 2.93, 59.07], [-4.97, 0.06, 58.98], [-11.59, 3.01, 58.98], [-0.37, 2.96, 59.19], [-6.99, 0.08, 59.2], [-4.98, 3.0, 58.96], [-11.6, 0.07, 58.95], [-9.01, 0.08, 59.38], [-2.39, 2.99, 59.38], [-3.59, 4.39, 58.52], [-10.21, 4.41, 58.51], [-0.45, 4.38, 57.64], [-7.07, 4.41, 57.65], [-0.41, 1.56, 57.64], [-7.03, 1.49, 57.65], [-10.08, 1.54, 56.8], [-3.45, 1.51, 56.81], [-10.07, 4.4, 56.7], [-3.45, 4.38, 56.7], [-6.87, 4.54, 55.63], [-0.25, 4.24, 55.62], [-1.75, 2.99, 55.41], [-8.37, 0.06, 55.43], [-5.33, 0.04, 55.6], [-11.94, 3.02, 55.57], [-10.29, 0.24, 55.19], [-3.67, 2.81, 55.19], [-5.55, 2.97, 55.66], [-12.17, 0.08, 55.66], [-10.05, 2.82, 55.18], [-3.43, 0.22, 55.18], [-1.53, 0.09, 55.49], [-8.15, 2.96, 55.5], [-0.22, 1.66, 55.36], [-6.84, 1.4, 55.35], [-10.15, 4.41, 53.83], [-3.57, 4.38, 53.83], [-10.16, 1.54, 53.7], [-3.54, 1.51, 53.7], [-6.85, 4.37, 53.52], [-0.23, 4.41, 53.52], [-6.88, 1.5, 53.39], [-0.23, 1.53, 53.39], [-3.57, 4.23, 51.85], [-10.15, 4.52, 51.86], [-2.25, 0.09, 51.83], [-8.86, 2.91, 51.81], [-6.97, 3.1, 51.98], [-0.36, 5.67, 51.98], [-11.47, 2.93, 51.81], [-4.86, 0.12, 51.82], [-6.75, 5.66, 51.98], [-0.12, 3.12, 51.98], [-11.67, 0.16, 51.82], [-5.05, 2.83, 51.83], [-2.05, 2.88, 51.85], [-8.66, 0.18, 51.83], [-10.17, 1.39, 51.55], [-3.54, 1.63, 51.55], [-6.86, 1.51, 50.52], [-0.24, 1.52, 50.53], [-6.85, 4.36, 50.36], [-0.26, 4.41, 50.37], [-3.55, 4.42, 49.84], [-10.14, 4.37, 49.84], [-3.54, 1.53, 49.68], [-10.16, 1.52, 49.67], [-0.22, 1.65, 48.65], [-6.85, 1.42, 48.65], [-8.36, 0.18, 48.37], [-1.73, 2.86, 48.38], [-11.97, 2.91, 48.38], [-5.34, 0.2, 48.37], [-3.65, 3.12, 48.21], [-10.28, 5.66, 48.22], [-12.17, 0.11, 48.39], [-5.54, 2.94, 48.39], [-3.43, 5.68, 48.22], [-10.04, 3.1, 48.21], [-8.15, 2.95, 48.38], [-1.54, 0.14, 48.39], [-6.84, 4.56, 48.35], [-0.26, 4.26, 48.34], [-3.53, 1.54, 46.81], [-10.19, 1.52, 46.81], [-3.54, 4.41, 46.68], [-10.16, 4.38, 46.68], [-0.23, 1.5, 46.5], [-6.85, 1.54, 46.5], [-0.26, 4.37, 46.37], [-6.85, 4.39, 46.37], [-10.19, 1.36, 44.83], [-3.53, 1.66, 44.83], [-0.35, 0.23, 44.96], [-6.98, 2.81, 44.96], [-8.87, 2.96, 44.81], [-2.24, 0.04, 44.79], [-4.85, 0.06, 44.79], [-11.48, 2.99, 44.8], [-0.13, 2.79, 44.96], [-6.74, 0.25, 44.96], [-5.05, 3.02, 44.8], [-11.67, 5.7, 44.81], [-8.67, 0.02, 44.83], [-2.04, 3.04, 44.8], [-3.55, 4.26, 44.53], [-10.15, 4.49, 44.53], [-0.24, 4.38, 43.5], [-6.86, 4.39, 43.51], [-0.23, 1.49, 43.34], [-6.88, 1.54, 43.34], [-10.17, 1.56, 42.82], [-3.52, 1.5, 42.82], [-10.16, 4.4, 42.66], [-3.54, 4.39, 42.65], [-6.84, 4.52, 41.63], [-0.23, 4.29, 41.63], [-1.74, 3.05, 41.35], [-8.35, -0.01, 41.36], [-5.35, 0.05, 41.36], [-11.96, 3.07, 41.35], [-10.27, 0.25, 41.19], [-3.66, 2.79, 41.19], [-5.55, 2.98, 41.37], [-12.16, 0.08, 41.37], [-10.05, 2.81, 41.19], [-3.42, 0.23, 41.19], [-1.53, 0.08, 41.36], [-8.16, 3.01, 41.37], [-0.22, 1.69, 41.33], [-6.88, 1.39, 41.32], [-10.15, 4.41, 39.78], [-3.57, 4.38, 39.79], [-10.16, 1.54, 39.66], [-3.54, 1.51, 39.66], [-6.85, 4.37, 39.48], [-0.23, 4.41, 39.48], [-6.88, 1.5, 39.35], [-0.23, 1.53, 39.35], [-3.59, 4.24, 37.84], [-10.14, 4.53, 37.85], [-2.25, 0.05, 37.67], [-8.85, 2.94, 37.67], [-6.95, 3.08, 37.97], [-0.34, 5.7, 37.98], [-11.46, 2.97, 37.62], [-4.85, 0.12, 37.65], [-6.74, 5.66, 37.96], [-0.12, 3.11, 37.98], [-11.67, 0.13, 37.67], [-5.06, 2.81, 37.71], [-2.03, 2.94, 37.75], [-8.64, 0.17, 37.7], [-10.16, 1.39, 37.54], [-3.52, 1.64, 37.52], [-6.86, 1.52, 36.42], [-0.27, 1.53, 36.46], [-6.86, 4.35, 36.32], [-0.26, 4.42, 36.33], [-3.56, 4.3, 35.59], [-10.12, 4.48, 35.56], [-3.49, 1.51, 35.49], [-10.13, 1.52, 35.5], [-0.23, 1.62, 34.64], [-6.84, 1.42, 34.61], [-8.23, 0.11, 34.0], [-1.62, 2.93, 34.04], [-12.05, 2.91, 34.1], [-5.42, 0.13, 34.06], [-3.63, 2.74, 33.85], [-10.25, 0.25, 33.86], [-12.2, 0.1, 34.08], [-5.57, 2.95, 34.03], [-3.41, -0.14, 34.2], [-10.02, 3.13, 34.21], [-8.09, 2.93, 34.01], [-1.48, 0.12, 34.03], [-6.83, 4.49, 34.47], [-0.22, 4.28, 34.49], [-3.51, 1.31, 32.77], [-10.15, 1.69, 32.78], [-3.52, 4.32, 32.82], [-10.18, 4.41, 32.83]], "largest_force_eV_per_A": 0.054}, "notes_on_the_results": {"warnings": ["In the slab of NbO₂, the elements' potentials have shifted from the bulk's by amounts that differ by 0.48 eV, and their mean places its edges.", "Alone, the slab of NbO₂ has states deep in its gap, as a face that isn't fully reconstructed does. Its bare levels, the dipole and the work may therefore be far from a real surface's, and so may the line-up where the crystals hardly bond.", "The joined cell has next to no gap in r²SCAN, so the offsets depend on how the states there are filled.", "The joined cell has rearranged, moving an atom of Se in MoSe₂ by 1.9 Å, and another search could end elsewhere.", "Alone, the slab of MoSe₂ has rearranged, moving an atom of Mo by 1.9 Å, much as in the joined cell. Its bare levels are that slab's, and the work is measured against it."]}, "run_times": ["structure search with the learned potential PET-MAD and D3 (288 atoms): 765 s on 16 vCPUs (AMD EPYC).", "r²SCAN+rVV10 potentials and edges of a bulk crystal in our DFT code, 2 runs (6 to 48 atoms): 5 to 22 s each on 16 vCPUs (AMD EPYC).", "HSE06 band edges of a bulk crystal in our DFT code (6 atoms): 9 s on 16 vCPUs (AMD EPYC).", "HSE06 band edges of a bulk crystal in our DFT code (48 atoms): 22 s on 60 vCPUs (AMD EPYC).", "r²SCAN+rVV10 relaxation of a slab in our DFT code, 2 runs (288 atoms): 2,761 to 2,971 s each on 60 vCPUs (AMD EPYC).", "r²SCAN+rVV10 single point of a slab in our DFT code, 2 runs (288 atoms): 243 to 304 s each on 60 vCPUs (AMD EPYC).", "r²SCAN+rVV10 relaxation of a slab in our DFT code, 3 runs (96 to 192 atoms): 89 to 2,846 s each on 16 vCPUs (AMD EPYC, Intel Xeon).", "r²SCAN+rVV10 single point of a slab in our DFT code, 3 runs (96 to 192 atoms): 60 to 224 s each on 16 vCPUs (AMD EPYC)."]}